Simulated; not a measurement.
{"series": "Diffusion of Nb along grain boundaries of Ir (fcc)", "what_changes": "the boundary", "about": "These values are gathered from the members' own records, and the series may have further members that aren't given here. A pair of members is compared in the methods that have both. The methods disagree on it if two put it in opposite orders, each by more than any stated margin, and it's otherwise too close to tell if one is within that margin. Signs are counted likewise. A percentage is null where the mean size is within the margin. Agreement between methods doesn't show that they're right.", "quantities": [{"quantity": "activation energy in the easiest direction, in eV", "methods_and_checks": ["r²SCAN forms and saddles in the DFT code, from a learned potential's search, with the other methods as single points on those structures, scaled to their own lattices. They're at 0 K, with one defect in a small periodic cell. Each activation energy counts from the lowest state in its own cell, so a boundary that binds the mover can have a higher one than the crystal and still carry more. H, B, C, N and O were made to travel only as interstitials. This sort missed its lab check, of activation energies in metals. Differences between guests in one metal were off by 0.41 eV, or 148% of their measured size. Differences between metals' self-diffusion were off by 0.50 eV, or 54% of their measured size. Most guests' measurements are of the triple product, which includes segregation, and were compared with the route's top over the guest in the perfect crystal. The median of three of our higher-energy boundaries stood for a polycrystal. Each was taken in its easiest direction, though a real polycrystal needs the harder ones too."], "members": [{"member": "Σ11 (113)[1-10] symmetric tilt boundary", "r²SCAN": 2.76, "PBEsol": 3.03, "RPBE": 2.58}, {"member": "Σ5 (210)[001] symmetric tilt boundary", "r²SCAN": 2.98, "PBEsol": 3.21, "RPBE": 2.77}, {"member": "Σ5 (310)[001] symmetric tilt boundary", "r²SCAN": 2.64, "PBEsol": 2.77, "RPBE": 2.42}], "agreement": {"margin": 0.05, "all methods": {"on_each_member's_sign": {"agree": 3, "disagree": 0}, "on_each_pair's_order": {"agree": 3, "disagree": 0}}, "PBEsol against r²SCAN": {"on_each_member's_sign": {"agree": 3, "disagree": 0}, "on_each_pair's_order": {"agree": 3, "disagree": 0}, "mean_difference": 0.21, "mean_absolute_difference_as_percent_of_the_mean_size": 7.5, "mean_absolute_difference_in_changes_between_members_as_percent_of_their_mean_size": 41.2}, "RPBE against r²SCAN": {"on_each_member's_sign": {"agree": 3, "disagree": 0}, "on_each_pair's_order": {"agree": 3, "disagree": 0}, "mean_difference": -0.203, "mean_absolute_difference_as_percent_of_the_mean_size": 7.3, "mean_absolute_difference_in_changes_between_members_as_percent_of_their_mean_size": 11.8}}}, {"quantity": "segregation energy of the lowest state, in eV (negative where it's bound)", "methods_and_checks": ["r²SCAN forms and saddles in the DFT code, from a learned potential's search, with the other methods as single points on those structures, scaled to their own lattices. They're at 0 K, with one defect in a small periodic cell. Each activation energy counts from the lowest state in its own cell, so a boundary that binds the mover can have a higher one than the crystal and still carry more. H, B, C, N and O were made to travel only as interstitials. This sort missed its lab check, of activation energies in metals. Differences between guests in one metal were off by 0.41 eV, or 148% of their measured size. Differences between metals' self-diffusion were off by 0.50 eV, or 54% of their measured size. Most guests' measurements are of the triple product, which includes segregation, and were compared with the route's top over the guest in the perfect crystal. The median of three of our higher-energy boundaries stood for a polycrystal. Each was taken in its easiest direction, though a real polycrystal needs the harder ones too."], "members": [{"member": "Σ11 (113)[1-10] symmetric tilt boundary", "r²SCAN": -0.09, "PBEsol": -0.11, "RPBE": -0.09}, {"member": "Σ5 (210)[001] symmetric tilt boundary", "r²SCAN": -0.2, "PBEsol": -0.27, "RPBE": -0.19}, {"member": "Σ5 (310)[001] symmetric tilt boundary", "r²SCAN": -0.3, "PBEsol": -0.38, "RPBE": -0.27}], "agreement": {"margin": 0.05, "all methods": {"on_each_member's_sign": {"agree": 3, "disagree": 0}, "on_each_pair's_order": {"agree": 3, "disagree": 0}}, "PBEsol against r²SCAN": {"on_each_member's_sign": {"agree": 3, "disagree": 0}, "on_each_pair's_order": {"agree": 3, "disagree": 0}, "mean_difference": -0.0567, "mean_absolute_difference_as_percent_of_the_mean_size": 28.8, "mean_absolute_difference_in_changes_between_members_as_percent_of_their_mean_size": 28.6}, "RPBE against r²SCAN": {"on_each_member's_sign": {"agree": 3, "disagree": 0}, "on_each_pair's_order": {"agree": 3, "disagree": 0}, "mean_difference": 0.0133, "mean_absolute_difference_as_percent_of_the_mean_size": 6.8, "mean_absolute_difference_in_changes_between_members_as_percent_of_their_mean_size": 14.3}}}, {"quantity": "activation energy in the easiest direction less the perfect crystal's, in eV", "methods_and_checks": ["r²SCAN forms and saddles in the DFT code, from a learned potential's search, with the other methods as single points on those structures, scaled to their own lattices. They're at 0 K, with one defect in a small periodic cell. Each activation energy counts from the lowest state in its own cell, so a boundary that binds the mover can have a higher one than the crystal and still carry more. H, B, C, N and O were made to travel only as interstitials. This sort missed its lab check, of activation energies in metals. Differences between guests in one metal were off by 0.41 eV, or 148% of their measured size. Differences between metals' self-diffusion were off by 0.50 eV, or 54% of their measured size. Most guests' measurements are of the triple product, which includes segregation, and were compared with the route's top over the guest in the perfect crystal. The median of three of our higher-energy boundaries stood for a polycrystal. Each was taken in its easiest direction, though a real polycrystal needs the harder ones too."], "members": [{"member": "Σ11 (113)[1-10] symmetric tilt boundary", "r²SCAN": -1.6, "PBEsol": -1.7, "RPBE": -1.52}, {"member": "Σ5 (210)[001] symmetric tilt boundary", "r²SCAN": -1.38, "PBEsol": -1.51, "RPBE": -1.33}, {"member": "Σ5 (310)[001] symmetric tilt boundary", "r²SCAN": -1.72, "PBEsol": -1.95, "RPBE": -1.68}], "agreement": {"margin": 0.05, "all methods": {"on_each_member's_sign": {"agree": 3, "disagree": 0}, "on_each_pair's_order": {"agree": 3, "disagree": 0}}, "PBEsol against r²SCAN": {"on_each_member's_sign": {"agree": 3, "disagree": 0}, "on_each_pair's_order": {"agree": 3, "disagree": 0}, "mean_difference": -0.153, "mean_absolute_difference_as_percent_of_the_mean_size": 9.8, "mean_absolute_difference_in_changes_between_members_as_percent_of_their_mean_size": 38.2}, "RPBE against r²SCAN": {"on_each_member's_sign": {"agree": 3, "disagree": 0}, "on_each_pair's_order": {"agree": 3, "disagree": 0}, "mean_difference": 0.0567, "mean_absolute_difference_as_percent_of_the_mean_size": 3.6, "mean_absolute_difference_in_changes_between_members_as_percent_of_their_mean_size": 11.8}}}, {"quantity": "activation energy of that mover's dilute flux in the easiest direction less the perfect crystal's, in eV (with the segregation energy counted)", "methods_and_checks": ["r²SCAN forms and saddles in the DFT code, from a learned potential's search, with the other methods as single points on those structures, scaled to their own lattices. They're at 0 K, with one defect in a small periodic cell. Each activation energy counts from the lowest state in its own cell, so a boundary that binds the mover can have a higher one than the crystal and still carry more. H, B, C, N and O were made to travel only as interstitials. This sort missed its lab check, of activation energies in metals. Differences between guests in one metal were off by 0.41 eV, or 148% of their measured size. Differences between metals' self-diffusion were off by 0.50 eV, or 54% of their measured size. Most guests' measurements are of the triple product, which includes segregation, and were compared with the route's top over the guest in the perfect crystal. The median of three of our higher-energy boundaries stood for a polycrystal. Each was taken in its easiest direction, though a real polycrystal needs the harder ones too."], "members": [{"member": "Σ11 (113)[1-10] symmetric tilt boundary", "r²SCAN": -1.69, "PBEsol": -1.81, "RPBE": -1.61}, {"member": "Σ5 (210)[001] symmetric tilt boundary", "r²SCAN": -1.58, "PBEsol": -1.78, "RPBE": -1.51}, {"member": "Σ5 (310)[001] symmetric tilt boundary", "r²SCAN": -2.01, "PBEsol": -2.33, "RPBE": -1.95}], "agreement": {"margin": 0.05, "all methods": {"on_each_member's_sign": {"agree": 3, "disagree": 0}, "on_each_pair's_order": {"agree": 2, "disagree": 0, "too_close_to_tell": 1}}, "PBEsol against r²SCAN": {"on_each_member's_sign": {"agree": 3, "disagree": 0}, "on_each_pair's_order": {"agree": 2, "disagree": 0, "too_close_to_tell": 1}, "mean_difference": -0.213, "mean_absolute_difference_as_percent_of_the_mean_size": 12.1, "mean_absolute_difference_in_changes_between_members_as_percent_of_their_mean_size": 46.5}, "RPBE against r²SCAN": {"on_each_member's_sign": {"agree": 3, "disagree": 0}, "on_each_pair's_order": {"agree": 3, "disagree": 0}, "mean_difference": 0.07, "mean_absolute_difference_as_percent_of_the_mean_size": 4.0, "mean_absolute_difference_in_changes_between_members_as_percent_of_their_mean_size": 4.7}}}]}